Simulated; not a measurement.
{"film": "amorphous Ga₂O₃", "defect": "one Cl in place of an O", "series": "Cl atoms in place of O in amorphous Ga₂O₃, from site to site", "method": "Plane-wave PAW DFT in our DFT code, at the one k-point (¼, ¼, ¼) and at the film's own fixed lattice. r²SCAN found the structures, with the middle of a smooth cutoff at 330 eV in the searches and then at 540 eV. HSE06, DD-PBE0 and HISS are single points at those structures, at 510 eV. DD-PBE0 has 1/ε∞ = 0.307 of exact exchange, by the film's calculated ε∞, and HISS is a double range-separated hybrid. An even number of electrons was relaxed without spin, and then tested for a lower magnetic state in r²SCAN, but not in the hybrids. \"HSE06, relaxed\" is no single point, but has each structure converged again in HSE06. At each charge DFT relaxed starting structures about the site. Where a first round of those gave a form of the wanted sort, with an even number of electrons, a learned potential proposed more. The lowest form of that sort was taken, which needn't be the lowest in the cell. Where hops were searched, it then settled, step by step, into any lower minimum that it reaches with its charge kept, either over less than 0.2 eV or, if that minimum is no hop away, by a way no higher than its lowest hop. The film wasn't annealed about it. At +1 it's the ion Cl⁻ at the chosen O's site, or within 2.5 Å of it. At −1, r²SCAN searched for a form that traps two further electrons on metals, of which one lies within 4.2 Å of that site or of the ion. Where there is none, or the level (+1/−1) lies over the conduction edge, it's a shallow donor as far as this search shows, and any such trap is at most metastable. Its starts had the ion at or beside its site, so that form and level are for an ion that has had no time to diffuse away. Parting into a neutral vacancy and a distant ion is often lower, and is estimated apart, where both were calculated. That adds the vacancy's formation energy to that of the added ion that is its cell's lowest in r²SCAN, with no interaction or barrier. Charge 0 wasn't searched, since all three traps of one electron that we tested gave it to the band in a larger cell. A hop moves the defect by over 1.5 Å, or changes which anions are bonded to each other. It keeps its charge all the way, and in r²SCAN has a barrier back of at least 0.15 eV. Ways on which the charge leaves for a band weren't aimed at, and don't count. A move of under 2.5 Å counts only if the ion both loses a metal and gains one. Changing places with an O was hardly searched. A hop may only cross the void that it's in, and leaving that can take several times as much, so the lowest doesn't show how mobile it is. Its hops were aimed at places between the film's atoms. Most leave its own site vacant, though an O may move in. Those by way of a second vacancy, which may be far lower, weren't searched. A hop's barrier is r²SCAN's highest saddle over the start, with no zero-point energy or correction for images. Where it has several, those within 0.1 eV of that one were tested too, and some lower ones, as where its prefactor is large. Its rate adds the waiting time over any of them that lengthens the wait by a quarter or more in some method. An untested one may still be the slowest. A rate is along that one way, and counts no time in any minimum but the start. A hop's end may fall further. A single hop may be undone, so these aren't the activation energies of diffusion. Climbing-image nudged elastic bands (NEBs) ran towards the likeliest neighbouring minima. A saddle was sought at each hump, and any that converged was relaxed down both sides, until saddles, or NEBs with no hump, joined the two ends, or a few rounds had run. The lowest hops found are given, with each sort of end in turn. Rates are from harmonic transition-state theory with quantum modes and no thermal expansion, times Skodje and Truhlar's tunnelling factor for a parabolic barrier. A prefactor is one saddle's rate divided by exp(−barrier/kT), so it includes the zero-point energy, which the barrier leaves out. Every method's rate has r²SCAN's prefactor, in which any other mode within 15 cm⁻¹ of zero counts as 15. The modes are the whole cell's, at the lower cutoff. Structures and charges are r²SCAN's. A way that was still unjoined after a few rounds of NEBs was dropped, unless those put it under every joined hop, in which case more were run. In, Ga and Zn count as bonded to O, F or N within 2.65, 2.35 and 2.5 Å, and to Cl within 0.35 more. Two anions are bonded within 2.1 Å, or 2.3 with Cl. A metal's count of O leaves out an added O₂. Its bond to O is broken or made if it passes that length by 0.15 Å on both sides.", "film's_making": "The film is modelled by 8 cubic, periodic and stoichiometric cells of 180 atoms, with no surface and no hydrogen of their own. A learned potential cooled each from a melt, at 10 K/ps from 1,900 to 700 K, at no pressure. r²SCAN relaxed the cells to zero pressure, though a cube keeps a shear stress of about 1 GPa, and aged them: it put a vacancy (neutral, and +2) or a proton at each O, or a hydride beside each metal atom, relaxed, undid that and relaxed again, and kept any form that was over 0.04 eV lower with no O–O or metal–metal bond. A wider search can still find lower ones. A sputtered or ALD film isn't made so, and its structure may differ.", "known_errors": "At 14 sites of seven such defects in two compositions, r²SCAN's search was repeated with about twice the starts and paths. Two, of F and Cl in an O's place, found lower starts and hadn't ended. Of the others' 14 lowest barriers, eight stayed within 0.05 eV, and six fell, by 3 to 23%, so a lower hop is often missed. Converged again in cells four times as large, in r²SCAN at the lower cutoff, 13 barriers moved by 0.06 eV (root mean square; 4% of their mean), and one of them by about 20%. Another, which moves 26 atoms, didn't converge there. At the same structures, 94 r²SCAN barriers, none of them O₂'s, differed in VASP by 0.05 eV (root mean square; 4% of their mean), and the oxide ion's by 9%. Against the RPA at the same structures, 131 barriers of F, Cl, N₂ and the oxide ion differed by 8% in r²SCAN, 4% in HSE06, 5% in DD-PBE0 and 14% in HISS (root mean squares, over their mean of 1.3 eV). These defects' prefactors weren't tested, and nor was the harmonic approximation.", "lab_check": "We know of no measured barrier or rate that is surely this defect's, so these values are unchecked.", "cell": {"atoms": "Ga72 O108", "side_Å": 12.87, "film's_density_g/cm³": 5.26}, "site": "cell 5, site 136 (Ga3), an O that was chosen at random, apart from its cell's others, though its defect then led to a lower form of the cell", "charges": [{"charge": "+1", "start": {"it_is": "a chloride ion", "its_anions": [{"atom": "Cl", "its_metals_(and_how_many_O_each_has)": "Ga at 2.33 Å (4 O), Ga at 2.36 Å (4 O), Ga at 2.62 Å (4 O)", "Bader_charge_e": -0.65}]}, "search": "18 relaxations at neighbouring places, 10 NEBs and 9 saddles, some of which may be the same", "hops": [{"hop": "Cl moves to another place", "its_move_Å": 2.41, "its_metals": {"kept": "none", "lost": "Ga3", "gained": "Ga3"}, "from_its_site_at_the_start_and_the_end_Å": [0.5, 2.8], "an_O_ends_within_1_Å_of_where_it_was": true, "saddles_on_the_way": 4, "film's_change": {"furthest_move": "O by 2.79 Å", "move_over_0.5_Å": "7 O, 1 Cl and 5 Ga", "bonds_broken": "9 Ga–O", "bonds_made": "8 Ga–O"}, "saddle": {"its_unstable_mode_moves_most": "O", "its_anions": [{"atom": "Cl", "its_metals_(and_how_many_O_each_has)": "Ga at 2.31 Å (4 O), Ga at 2.33 Å (4 O), Ga at 2.34 Å (4 O)", "Bader_charge_e": -0.65}], "moving_O's_metals": "Ga at 1.77 Å (4 O), Ga at 1.78 Å (4 O)", "atoms_within_3.5_Å_of_the_moving_O_xyz": "O 0.00 0.00 0.00; Ga -1.71 -0.20 0.39; Ga 1.59 -0.75 0.28; O -2.41 0.23 -1.26; O 2.34 -0.32 -1.41; O 1.07 -2.52 0.58; Ga -1.17 1.05 -2.39; O 0.32 2.04 -1.98; O -1.96 0.77 1.95; Cl 2.11 1.89 0.53; Ga -0.49 1.82 2.33; O -2.31 -1.65 1.38; Ga 2.17 1.48 -1.76; O -0.52 3.08 0.89; Ga 0.11 -3.25 -0.83; O 3.02 -0.49 1.44; O 1.17 1.25 3.01", "imaginary_wavenumber_cm⁻¹": 80}, "end": {"it_is": "a chloride ion", "its_anions": [{"atom": "Cl", "its_metals_(and_how_many_O_each_has)": "Ga at 2.25 Å (3 O), Ga at 2.43 Å (4 O), Ga at 2.47 Å (4 O)", "Bader_charge_e": -0.64}]}, "end_over_the_start_eV": {"r²SCAN": 1.89, "HSE06": 1.91, "DD-PBE0": 1.99, "HISS": 2.15, "HSE06, relaxed": 1.9}, "barrier_eV": {"r²SCAN": 2.1, "HSE06": 2.11, "DD-PBE0": 2.17, "HISS": 2.3, "HSE06, relaxed": 2.11}, "barrier's_range_across_methods": {"eV": 0.2, "percent_of_their_mean": 9}, "zero-point_change_eV": -0.07, "rates": {"100 °C": {"prefactor_THz": 920.0, "log10_of_the_rate_per_second": {"r²SCAN": -13.3, "HSE06": -13.6, "DD-PBE0": -14.4, "HISS": -16.1, "HSE06, relaxed": -13.5}, "range_in_decades": 2.7}, "250 °C": {"prefactor_THz": 770.0, "log10_of_the_rate_per_second": {"r²SCAN": -5.3, "HSE06": -5.5, "DD-PBE0": -6.0, "HISS": -7.3, "HSE06, relaxed": -5.4}, "range_in_decades": 1.9}, "400 °C": {"prefactor_THz": 710.0, "log10_of_the_rate_per_second": {"r²SCAN": -0.8, "HSE06": -1.0, "DD-PBE0": -1.4, "HISS": -2.4, "HSE06, relaxed": -0.9}, "range_in_decades": 1.5}}, "notes": ["Much of the cell rearranges on the way, so its barrier and prefactor may depend strongly on the cell's size."]}], "barriers_of_the_other_hops_that_were_found,_in_r²SCAN_at_the_lower_cutoff_eV": [2.46, 2.55, 3.08], "notes": ["r²SCAN's search also met a minimum 1.18 eV under the start, with the defect 6.7 Å away and 8 of the atoms moved by over 0.5 Å."]}], "note_on_the_runs": "A run of rough relaxations has up to four, with the time of all and the steps of the longest.", "run_times": ["rough r²SCAN relaxations of a search, in our DFT code, 15 runs (180 atoms): 296 to 2,444 s each on 4 vCPUs (AMD EPYC, Intel Xeon).", "rough r²SCAN bands, with their saddles and descents, in our DFT code, 26 runs (180 atoms): 180 to 4,112 s each on 4 vCPUs (AMD EPYC, Intel Xeon).", "r²SCAN saddle search and single point, in our DFT code (180 atoms): 316 s on 8 vCPUs (Intel Xeon).", "single points in HSE06, DD-PBE0, HISS, with the search for lower states, in our DFT code, 2 runs (180 atoms): 38 to 41 s each on one H100.", "HSE06 saddle search and single point, in our DFT code (180 atoms): 25 s on one H100.", "r²SCAN relaxation and single point, in our DFT code (180 atoms): 415 s on 8 vCPUs (Intel Xeon).", "HSE06 relaxation and single point, in our DFT code (180 atoms): 21 s on one H100.", "the whole cell's rough r²SCAN force constants, by finite differences, in our DFT code, 3 runs (180 atoms): 182 to 188 s each on one H100.", "single points in r²SCAN, HSE06, DD-PBE0, HISS, with the search for lower states, in our DFT code, 2 runs (180 atoms): 45 to 53 s each on one H100."]}